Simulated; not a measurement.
{"formula": "CrNb2Se6", "space_group": "P-1", "property": "Bader charges", "method": {"name": "r²SCAN+rVV10, with Bader's analysis of the density", "program": "our DFT code", "known_error": "In our tests on over 100 crystals, our DFT code's and VASP's mean charges of an element differed by 0.01 e in the median, and by about 0.3 e at most, in perchlorates, where our DFT code's match a calculation with all the electrons."}, "notes": ["Sites are numbered by element in the order of the structure's list, and are given only where an element's atoms differ by 0.05 e or more.", "A Bader charge is not an oxidation state: in a salt it's usually smaller, and in an alloy it also counts how the atoms share the space.", "Our own script averages the atoms' charges, and gives any maximum of the density on a bond between two like atoms of a non-metal or metalloid to those atoms.", "Electrons between the atoms, as in an electride, count as an atom's unless the density has a maximum there.", "The remaining notes are on the crystal's structure and ground state.", "Without a U, r²SCAN+rVV10 can turn an insulating sulfide or selenide with moments into a metal, as r²SCAN did GaV₄S₈ in our tests, though most such metals had no gap in HSE06 either.", "r²SCAN+rVV10 can give a metal moments that are too large, or that the real one lacks, and can choose the wrong order."], "caution": "The crystal's structure or ground state is in some doubt; see the notes after the results.", "values": {"mean_charges_e": {"Cr": 1.2, "Nb": 1.67, "Se": -0.76}, "charges_of_unlike_sites_e": {"Se1": -0.73, "Se2": -0.8, "Se3": -0.73, "Se4": -0.79, "Se5": -0.76, "Se6": -0.75}, "mean_basin_volumes_Å3": {"Cr": 10.3, "Nb": 13.3, "Se": 27.9}}, "structure": {"cell": {"a": 7.051, "b": 7.553, "c": 8.291, "alpha": 108.38, "beta": 101.98, "gamma": 90.23}, "sites": [["Cr", "2i", 0.2467, 0.4962, 0.4964], ["Nb", "2i", 0.0784, 0.8085, 0.8063], ["Nb", "2i", 0.4116, 0.1461, 0.1579], ["Se", "2i", 0.0009, 0.7464, 0.4907], ["Se", "2i", 0.1615, 0.9147, 0.1637], ["Se", "2i", 0.1688, 0.4173, 0.1686], ["Se", "2i", 0.3299, 0.0897, 0.8285], ["Se", "2i", 0.3346, 0.5788, 0.8237], ["Se", "2i", 0.4982, 0.7308, 0.4987]], "relaxed_in": "r²SCAN+rVV10", "starting_structure": "a guess, made by putting other elements into a known structure and scaling its cell"}, "ground_state": {"method": "r²SCAN+rVV10", "program": "our DFT code", "energy_above_hull_meV_per_atom": 39, "magnetic_order": "antiferromagnetic"}, "notes_on_the_results": {"notes": ["The remaining notes are on the crystal's structure and ground state.", "The crystal's relaxation began in space group C2/m with 9 atoms in the primitive cell, and didn't keep that symmetry.", "Against the structure on which the magnetic orders were first compared, the lowest one's relaxation strains the crystal by up to 1.0% and shifts atoms by up to 0.23 Å."]}, "run_times": {"this_property": ["Our DFT code, r²SCAN+rVV10 single point with Bader charges (36 atoms, 160 k-points, spin-polarised): 3.2 min on 32 vCPUs (AMD EPYC)."]}}